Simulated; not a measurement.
{"subject": "Segregation of Ag to the Σ13 (31-40)[0001] symmetric tilt boundary of Ru (hcp)", "series": ["Guests at the Σ13 (31-40)[0001] symmetric tilt boundary of Ru (hcp), in which the guest changes", "Ag at the grain boundaries of Ru (hcp), in which the boundary changes", "Ag at the Σ13 (31-40)[0001] symmetric tilt boundary of hcp metals, in which the host changes"], "method": "Plane-wave PAW r²SCAN, at a cutoff of 450 eV, with no spin–orbit coupling, zero-point energy or entropy. The periodic cell has 144 sites and one guest for every 0.83 nm² of the boundary, 8.5 Å from its images. Its size is fixed, and its second boundary, whose atoms are held, is 12.0 Å away. The learned potential PET-MAD proposed forms at the boundary from 26 starts. r²SCAN relaxed 7 of those forms, mostly the likeliest to be lowest. The perfect crystal, in a cell of 96 sites, was searched likewise. The starts had the guest both on sites and in holes, and an atom that it replaces goes to the perfect crystal. A guest beside a vacancy wasn't tried, and a large one may lie lower there. Relaxations ran to 0.015 eV/Å, looser than the program's default, on 5 k-points with a Gaussian smearing of 0.25 eV. Each energy is a single point on 30 k-points, at a smearing of 0.15 eV, with a search for lower electronic states, extrapolated to no smearing. In those the program solves a few k-points and interpolates to the rest, which isn't its default, and the search's trials take a coarser mesh. The other cells' meshes are about as dense. The other methods are such single points on r²SCAN's lowest structures, scaled to their own volume of Ru: PBEsol (360 eV, lengths × 0.9954) and RPBE (360 eV, lengths × 1.0116). Neighbours are an element's atoms up to 1.25 times as far as its nearest. A segregation energy is a form's energy less that of the guest's lowest form in the perfect crystal, so a negative one means that the boundary binds it. Whether the guest would dissolve or precipitate isn't tested.", "known_errors": "In our tests on 14 cases in metals, twice the area moved the lowest segregation energy by 0.04 eV on average (6% of the mean size, and at most 0.20 eV), and the change in the work of separation by 0.05 eV on average (5% of the mean size, and at most 0.39 eV). Harder searches on other potentials found a form over 0.05 eV lower, in the bulk or at the boundary, in none of 40 random cases, and on the faces in 1 of 40.", "lab_check": "This sort missed its lab check, of segregation energies in metals. Differences between guests' enthalpies in one metal were off by 0.43 eV, or 139% of their measured size. The median of three of our higher-energy boundaries stood for a polycrystal. Ours is the lowest site's energy at 0 K, while a measurement is made hot, and averages over many sites.", "clean_boundary": {"method": "r²SCAN", "crystal": "hcp", "sigma": 13, "disorientation_deg": 27.8, "work_of_separation_J_m2": 5.06, "roomiest_hole_radius_A": 1.99, "roomiest_hole_radius_in_the_bulk_A": 1.89, "repeat_in_coincidence_cells": 1, "found_by": "A search of 13,219 trials on interatomic potentials, ranked by the learned PET-MAD, varied the grains' slide, the boundary's number of atoms and its repeat, at the crystal's composition. r²SCAN relaxed the lowest candidates, and this is the lowest of those that ended soundly, or the simplest that ties with it."}, "in_the_perfect_crystal": [{"form": "in place of Ru", "r²SCAN": {"site_without_the_guest": {"neighbours": "12 Ru at a mean 2.67 Å", "Voronoi_volume_A3": 13.5}, "guest_to_neighbours_A": {"Ru": [2.69, 2.69, 2.69, 2.7, 2.7, 2.7, 2.74, 2.74, 2.74, 2.74, 2.74, 2.74]}, "guest_Voronoi_volume_A3": 14.2, "largest_move_of_the_host_A": 0.06, "guest_Bader_charge_e": -0.12}}], "at_the_boundary": [{"form": "in place of Ru, 1.0 Å from the plane (the roomiest site)", "such_places_per_nm2": 4.81, "r²SCAN": {"site_without_the_guest": {"neighbours": "13 Ru at a mean 2.85 Å", "Voronoi_volume_A3": 15.9}, "guest_to_neighbours_A": {"Ru": [2.72, 2.75, 2.82, 2.82, 2.84, 2.84, 2.87, 2.87, 2.88, 3.05, 3.05, 3.06, 3.1, 3.32]}, "guest_Voronoi_volume_A3": 16.7, "largest_move_of_the_host_A": 0.1, "guest_Bader_charge_e": -0.05, "segregation_energy_eV": -1.22}}, {"form": "in place of Ru, 0.9 Å from the plane", "such_places_per_nm2": 4.81, "r²SCAN": {"site_without_the_guest": {"neighbours": "11 Ru at a mean 2.75 Å", "Voronoi_volume_A3": 14.9}, "guest_to_neighbours_A": {"Ru": [2.57, 2.68, 2.68, 2.79, 2.8, 2.8, 2.87, 2.88, 2.88, 2.97, 2.98, 3.01]}, "guest_Voronoi_volume_A3": 15.8, "largest_move_of_the_host_A": 0.12, "guest_Bader_charge_e": -0.11}}, {"form": "in place of Ru, 2.2 Å from the plane", "such_places_per_nm2": 4.81, "r²SCAN": {"site_without_the_guest": {"neighbours": "12 Ru at a mean 2.73 Å", "Voronoi_volume_A3": 14.2}, "guest_to_neighbours_A": {"Ru": [2.58, 2.68, 2.7, 2.71, 2.78, 2.78, 2.85, 2.94, 2.94, 2.95, 2.96, 3.01]}, "guest_Voronoi_volume_A3": 15.8, "largest_move_of_the_host_A": 0.46, "guest_Bader_charge_e": -0.1}}, {"form": "in place of Ru, 2.5 Å from the plane", "such_places_per_nm2": 4.81, "r²SCAN": {"site_without_the_guest": {"neighbours": "11 Ru at a mean 2.68 Å", "Voronoi_volume_A3": 14.3}, "guest_to_neighbours_A": {"Ru": [2.64, 2.68, 2.71, 2.72, 2.76, 2.76, 2.79, 2.79, 2.83, 2.83, 2.88]}, "guest_Voronoi_volume_A3": 15.5, "largest_move_of_the_host_A": 0.17, "guest_Bader_charge_e": -0.08}}, {"form": "in place of Ru, 0.7 Å from the plane", "such_places_per_nm2": 4.81, "r²SCAN": {"site_without_the_guest": {"neighbours": "11 Ru at a mean 2.66 Å", "Voronoi_volume_A3": 13.8}, "guest_to_neighbours_A": {"Ru": [2.65, 2.67, 2.68, 2.68, 2.7, 2.7, 2.75, 2.78, 2.78, 2.84, 2.84]}, "guest_Voronoi_volume_A3": 15.0, "largest_move_of_the_host_A": 0.14, "guest_Bader_charge_e": -0.17}}, {"form": "in place of Ru, 3.2 Å from the plane", "such_places_per_nm2": 4.81, "r²SCAN": {"site_without_the_guest": {"neighbours": "12 Ru at a mean 2.67 Å", "Voronoi_volume_A3": 13.4}, "guest_to_neighbours_A": {"Ru": [2.64, 2.64, 2.69, 2.69, 2.69, 2.7, 2.7, 2.71, 2.71, 2.72, 2.81, 2.95]}, "guest_Voronoi_volume_A3": 14.2, "largest_move_of_the_host_A": 0.07, "guest_Bader_charge_e": -0.12}}, {"form": "in place of Ru, 1.8 Å from the plane (the tightest site)", "such_places_per_nm2": 4.81, "r²SCAN": {"site_without_the_guest": {"neighbours": "11 Ru at a mean 2.64 Å", "Voronoi_volume_A3": 13.3}, "guest_to_neighbours_A": {"Ru": [2.48, 2.61, 2.61, 2.64, 2.64, 2.72, 2.78, 2.78, 2.82, 2.83, 2.86]}, "guest_Voronoi_volume_A3": 14.4, "largest_move_of_the_host_A": 0.16, "guest_Bader_charge_e": -0.13}}], "lowest_form": {"segregation_energy_eV": {"r²SCAN": -1.22, "PBEsol": -1.13, "RPBE": -1.17}, "agreement": "The methods agree on the sign. In r²SCAN, PBEsol and RPBE the boundary binds the guest. They span 0.09 eV, or 7% of the largest."}, "cohesion": {"method": "The cell is parted at the weakest cut that was found for the clean boundary (others may be as weak) by 13 Å of vacuum, with a dipole correction, and relaxed. The change in the work of separation is the guest's energy on the faces less that in its lowest form at the boundary (Rice and Wang's measure), so a positive one strengthens it and a negative one embrittles it. This is ideal brittle parting, with no plasticity, and it matters only as far as the guest gathers there. r²SCAN relaxed 4 of the potential's forms on the faces.", "lab_check": "This sort passed its lab check, of the sign of a guest's effect on cohesion in metals. Most of those measurements are loose, and the size of the change is unchecked.", "doubts": ["Some of these results are doubtful; see the notes after them."], "with_the_guest_in_its_lowest_form_on_or_just_under_either_face": {"form": "in place of Ru, 0.3 Å beyond the outermost plane of a face", "r²SCAN": {"site_without_the_guest": {"neighbours": "5 Ru at a mean 2.56 Å"}, "guest_off_that_site_A": 0.38, "guest_to_neighbours_A": {"Ru": [2.78, 2.79, 2.79, 2.8, 2.87]}, "largest_move_of_the_host_A": 0.14, "guest_Bader_charge_e": -0.02, "change_in_work_function_eV": -0.03, "segregation_energy_eV": -2.58}, "change_in_work_of_separation_eV_per_guest": {"r²SCAN": -1.35, "PBEsol": -1.34, "RPBE": -1.34}, "at_this_coverage": {"r²SCAN": {"J_m2": -0.26, "percent_of_the_clean_work": -5.1}}, "agreement": "The methods agree on the sign. In r²SCAN, PBEsol and RPBE it lowers the work of separation of the boundary. They span 0.01 eV, or 1% of the largest."}, "with_the_guest_left_where_that_cut_finds_it": {"form": "in place of Ru, 0.3 Å beneath the outermost plane of a face", "r²SCAN": {"site_without_the_guest": {"neighbours": "8 Ru at a mean 2.64 Å"}, "guest_off_that_site_A": 0.49, "guest_to_neighbours_A": {"Ru": [2.77, 2.79, 2.79, 2.79, 2.81, 2.81, 3.06, 3.09]}, "largest_move_of_the_host_A": 0.04, "guest_Bader_charge_e": -0.06, "change_in_work_function_eV": -0.01, "segregation_energy_eV": -2.1}, "change_in_work_of_separation_eV_per_guest": {"r²SCAN": -0.87, "PBEsol": -0.89, "RPBE": -0.89}, "at_this_coverage": {"r²SCAN": {"J_m2": -0.17, "percent_of_the_clean_work": -3.3}}, "agreement": "The methods agree on the sign. In r²SCAN, PBEsol and RPBE it lowers the work of this parting, which isn't the easiest. They span 0.02 eV, or 2% of the largest."}, "notes_on_the_results": {"doubts": ["In r²SCAN and RPBE, on the faces, the cell without the guest is magnetic, which may be an artefact."]}}, "structure": {"about": "The lowest form at the boundary, relaxed in r²SCAN, in Å, from the guest outwards. The boundary is normal to z.", "cell": [[8.525, 0.0, 0.0], [4.262, 9.75, 0.0], [0.0, 0.0, 23.99]], "atoms": "Ag 0.00 0.00 0.00; Ru 0.00 -2.71 0.13; Ru 0.00 2.31 1.50; Ru -2.18 -1.47 -1.03; Ru 2.18 -1.47 -1.03; Ru -2.17 1.10 -1.45; Ru 2.17 1.10 -1.45; Ru -2.17 0.74 1.72; Ru 2.17 0.74 1.72; Ru 0.00 2.63 -1.17; Ru 2.15 -1.68 1.37; Ru -2.15 -1.68 1.37; Ru 0.00 -1.85 -2.44; Ru 0.00 0.76 -3.00; Ru 0.00 0.41 3.29; Ru 0.00 -2.20 2.74; Ru -2.14 3.17 0.23; Ru 2.14 3.17 0.23; Ru 2.13 -0.71 -3.53; Ru -2.13 -0.71 -3.53; Ru -4.26 0.00 -0.19; Ru 2.12 -1.04 3.85; Ru -2.13 -1.04 3.85; Ru 2.15 -4.15 -0.07; Ru -2.15 -4.15 -0.07; Ru 0.00 -4.52 -1.69; Ru 2.13 3.44 2.62; Ru -2.14 3.44 2.62; Ru 2.13 -3.36 -2.79; Ru -2.13 -3.36 -2.79; Ru 2.13 3.80 -2.24; Ru -2.13 3.80 -2.24; Ru 2.13 1.89 -4.07; Ru -2.14 1.89 -4.07; Ru -4.26 -2.66 0.15; Ru 4.26 2.26 1.48; Ru 0.00 3.39 -3.74; Ru 0.00 3.06 4.05; Ru 2.13 1.55 4.39; Ru -2.13 1.55 4.38; Ru 4.26 2.63 -1.17; Ru 0.00 -1.12 -5.03; Ru 0.00 -4.87 1.80; Ru 4.26 0.75 -2.97; Ru 2.13 -3.72 3.03; Ru -2.13 -3.72 3.03; Ru -4.26 -1.86 -2.45; Ru 4.26 0.40 3.31; Ru 0.00 -1.46 5.34; Ru -4.26 -2.20 2.77; Ru 0.00 -3.74 -4.27; Ru 0.00 1.50 -5.57; Ru 0.00 1.15 5.89; Ru 0.00 -4.09 4.55; Ru 2.13 -2.62 -5.38; Ru -2.13 -2.62 -5.38; Ru -4.26 -4.52 -1.70; Ru 2.13 0.02 -6.12; Ru -2.13 0.02 -6.12; Ru 4.26 3.39 -3.74; Ru 4.26 3.05 4.04; Ru -4.26 -1.12 -5.03; Ru -4.26 -4.82 1.83; Ru 2.13 -2.97 5.67; Ru -2.13 -2.97 5.67; Ru 2.13 -0.34 6.43; Ru -2.13 -0.34 6.43; Ru 2.13 4.52 -4.83; Ru -2.13 4.52 -4.83; Ru 2.13 4.19 5.13; Ru -2.13 4.19 5.13; Ru -4.26 -1.46 5.34; Ru -4.26 -3.75 -4.29; Ru 4.26 1.50 -5.58; Ru 4.26 1.15 5.89; Ru -4.26 -4.09 4.56; Ru 2.13 2.63 -6.67; Ru -2.13 2.63 -6.67; Ru 0.00 -3.02 -6.88; Ru 0.00 4.13 -6.34; Ru 0.00 3.78 6.63; Ru 0.00 -0.37 -7.62; Ru 2.13 2.27 6.99; Ru -2.13 2.28 6.98; Ru 0.00 -3.36 7.18; Ru 0.00 -0.73 7.94; Ru 2.13 -1.88 -7.96; Ru 0.00 2.22 -8.16; Ru -2.13 -1.88 -7.96; Ru -4.26 -3.02 -6.88; Ru 0.00 1.87 8.48; Ru 4.26 4.13 -6.34; Ru 4.26 3.78 6.63; Ru -4.26 -0.38 -7.62; Ru 2.13 -2.23 8.27; Ru -2.13 -2.23 8.27; Ru 2.13 -4.49 -7.45; Ru -2.13 -4.49 -7.45; Ru -4.26 -3.36 7.18; Ru 2.13 0.77 -8.72; Ru -2.13 0.77 -8.72; Ru -4.26 -0.73 7.94; Ru 2.13 0.40 9.06; Ru -2.13 0.40 9.06; Ru 2.13 -4.84 7.72; Ru -2.13 -4.84 7.72; Ru 4.26 2.22 -8.16; Ru 0.00 -2.26 -9.37; Ru 4.26 1.87 8.48; Ru 2.13 3.38 -9.24; Ru -2.13 3.38 -9.24; Ru 0.00 -2.65 9.76; Ru 0.00 -4.85 -8.98; Ru 2.13 3.00 9.56; Ru -2.13 3.00 9.56; Ru 0.00 4.51 9.22; Ru 0.00 0.39 -10.33; Ru -4.26 -2.26 -9.37; Ru 0.00 0.02 10.58; Ru 2.13 -1.09 -10.53; Ru -2.13 -1.09 -10.53; Ru -4.26 -2.65 9.76; Ru 0.00 2.84 -10.63; Ru -4.26 -4.85 -8.98; Ru 2.13 -3.73 -10.21; Ru -2.13 -3.73 -10.21; Ru 4.26 4.51 9.22; Ru 2.13 -1.49 10.84; Ru -2.13 -1.49 10.84; Ru 4.26 0.39 -10.33; Ru 0.00 2.61 10.97; Ru 2.13 -4.10 10.32; Ru -2.13 -4.10 10.32; Ru 4.26 0.02 10.58; Ru 4.26 2.84 -10.63; Ru 0.00 -2.04 -11.76; Ru 2.13 1.14 11.81; Ru 4.26 2.61 10.97; Ru -2.13 1.14 11.81; Ru 2.13 3.79 -11.86; Ru -2.13 3.79 -11.86; Ru -4.26 -2.04 -11.76; Ru 0.00 -4.48 11.92; Ru -4.26 -4.48 11.92"}, "run_times": ["relaxations with the learned potential PET-MAD, which propose the guest's sites, 3 runs (96 to 144 atoms): 95 to 220 s each on 16 vCPUs (AMD EPYC, Intel Xeon).", "r²SCAN relaxation, 14 runs (96 to 144 atoms): 79 to 1,303 s each on 8 vCPUs (AMD EPYC, AMD EPYC 9755, Intel Xeon).", "r²SCAN single point, with a search for lower electronic states, in the DFT code, 2 runs (96 atoms): 659 to 938 s each on 8 vCPUs (AMD EPYC).", "PBEsol stresses of the perfect crystal, for its lattice, in the DFT code (2 atoms): 13 s on 16 vCPUs (AMD EPYC).", "PBEsol single point, with a search for lower electronic states, in the DFT code, 2 runs (96 atoms): 295 to 612 s each on 8 vCPUs (AMD EPYC).", "RPBE stresses of the perfect crystal, for its lattice, in the DFT code (2 atoms): 13 s on 16 vCPUs (AMD EPYC).", "RPBE single point, with a search for lower electronic states, in the DFT code, 2 runs (96 atoms): 255 to 512 s each on 8 vCPUs (AMD EPYC).", "r²SCAN single point, with a search for lower electronic states, in the DFT code, 8 runs (144 atoms): 884 to 1,530 s each on 16 vCPUs (AMD EPYC, Intel Xeon, Intel Xeon 6975P-C).", "PBEsol single point, with a search for lower electronic states, in the DFT code (144 atoms): 648 s on 16 vCPUs (Intel Xeon).", "PBEsol single point, with a search for lower electronic states, in the DFT code, 2 runs (144 atoms): 25 to 36 s each on one H200.", "RPBE single point, with a search for lower electronic states, in the DFT code (144 atoms): 525 s on 16 vCPUs (AMD EPYC).", "RPBE single point, with a search for lower electronic states, in the DFT code, 2 runs (144 atoms): 23 to 73 s each on one H200.", "r²SCAN relaxation (144 atoms): 37 s on one H200.", "r²SCAN relaxation, 4 runs (144 to 145 atoms): 919 to 1,282 s each on 16 vCPUs (AMD EPYC).", "r²SCAN relaxation (144 atoms): 59 s on one H100.", "r²SCAN single point, with a search for lower electronic states, in the DFT code (144 atoms): 160 s on one H200.", "r²SCAN single point, with a search for lower electronic states, in the DFT code, 3 runs (144 to 145 atoms): 153 to 208 s each on one H100.", "PBEsol single point, with a search for lower electronic states, in the DFT code, 2 runs (144 atoms): 39 s each on one H100.", "RPBE single point, with a search for lower electronic states, in the DFT code, 2 runs (144 atoms): 75 to 85 s each on one H100."]}